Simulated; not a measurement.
{"material": "amorphous Si₈₆La₁₄ oxynitride with 29% N", "family": "silicate, aluminate and oxynitride glasses", "design": {"Al": 0, "Mg": 0, "Sr": 0, "La": 14, "Y": 0, "Sc": 0, "Ta": 0, "Ti": 0, "nitrogen": 29}, "nominal_atomic_percent": {"Si": 32.02, "La": 5.21, "O": 44.56, "N": 18.2}, "method": "One small cell of this glass, which a learned potential quenched from the melt. r²SCAN in the DFT code relaxed the atoms without spin, in a cell whose volume the potential had set, and HSE06 was run on the result. A gap lies between a cell's highest filled and lowest empty levels at Γ, so tail and defect states count. The formation energy is from the elements' crystals and O₂ and N₂ molecules, with no correction. The quench is many orders of magnitude faster than any real melt's, and the glass has no hydrogen or pores, so a deposited film may be denser or lighter. This composition may crystallise, unmix or lose nitrogen when it is really melted.", "check_against_measurements": "None of these values has been checked against measurements.", "atoms_in_the_cell": {"La": 4, "N": 14, "O": 35, "Si": 25}, "shows_crystalline_order": false, "formation_energy_ev_per_atom": -2.388, "r2scan_gap_ev": 3.517, "hse06_gap_ev": 4.451, "relaxation": {"converged": true, "steps": 13, "energy_change_ev": -0.209, "largest_force_left_ev_per_angstrom": 0.051}, "structure_from_the_learned_potential": {"cubic_cell_side_angstrom": 10.188, "positions_angstrom": {"La": [[5.795, 9.723, 2.765], [2.8, 1.882, 0.782], [6.757, 6.431, 7.917], [7.415, 3.085, 2.632]], "N": [[4.601, 3.726, 1.29], [5.806, 0.43, 8.68], [0.722, 5.615, 0.797], [3.072, 10.054, 9.579], [7.689, 1.044, 6.943], [8.18, 2.789, 5.298], [1.512, 9.023, 4.55], [5.371, 8.402, 0.219], [2.542, 5.133, 5.711], [9.28, 8.738, 4.688], [5.252, 2.011, 6.477], [7.066, 8.527, 6.738], [5.722, 1.948, 4.033], [6.908, 7.773, 3.816]], "O": [[0.768, 8.673, 8.856], [2.732, 8.891, 7.081], [3.101, 4.725, 9.568], [8.384, 6.328, 1.772], [3.055, 7.364, 9.315], [8.06, 5.298, 4.263], [0.011, 0.632, 2.945], [5.189, 5.859, 6.354], [3.952, 6.461, 1.618], [0.06, 1.032, 5.67], [8.786, 4.274, 9.966], [7.731, 0.732, 1.993], [4.808, 0.75, 1.054], [0.068, 4.359, 5.704], [7.126, 0.066, 4.713], [3.059, 2.581, 4.654], [5.232, 5.757, 9.687], [3.922, 2.459, 9.049], [9.561, 1.686, 0.45], [0.551, 6.9, 6.077], [3.869, 0.09, 4.966], [1.055, 3.287, 9.745], [0.556, 6.495, 3.453], [3.704, 7.614, 4.975], [6.249, 5.377, 2.562], [8.351, 9.448, 8.885], [0.998, 5.349, 8.128], [4.106, 5.056, 3.874], [9.545, 4.079, 2.529], [1.876, 4.218, 3.005], [9.633, 9.23, 0.901], [8.135, 5.097, 6.914], [5.955, 3.477, 8.839], [9.625, 2.497, 7.952], [8.995, 7.006, 9.583]], "Si": [[3.964, 6.079, 5.418], [4.385, 1.697, 5.053], [1.528, 4.889, 9.603], [7.597, 8.698, 5.108], [7.176, 9.886, 7.808], [2.947, 9.001, 5.473], [2.741, 4.119, 4.358], [2.41, 8.789, 8.714], [6.779, 1.613, 5.502], [9.217, 5.767, 0.476], [9.657, 2.903, 9.525], [0.584, 5.119, 2.504], [4.674, 5.12, 2.219], [9.518, 8.595, 9.578], [8.603, 4.437, 5.55], [0.418, 7.642, 4.633], [4.766, 9.914, 9.905], [9.26, 0.481, 1.573], [1.036, 5.413, 6.502], [9.085, 1.841, 6.527], [4.639, 4.084, 9.769], [0.142, 10.106, 4.458], [7.448, 6.356, 3.151], [5.297, 2.045, 8.19], [4.362, 7.075, 0.118]]}}, "structure_relaxed_by_dft": {"cubic_cell_side_angstrom": 10.188, "positions_angstrom": {"La": [[5.777, 9.65, 2.77], [2.795, 1.824, 0.723], [6.775, 6.382, 7.88], [7.311, 3.039, 2.571]], "N": [[4.751, 3.723, 1.286], [5.811, 0.435, 8.709], [0.709, 5.665, 0.79], [3.072, 10.047, 9.571], [7.683, 1.004, 6.953], [8.181, 2.767, 5.344], [1.491, 9.04, 4.544], [5.345, 8.397, 0.224], [2.568, 5.148, 5.681], [9.264, 8.731, 4.741], [5.267, 2.009, 6.467], [7.039, 8.51, 6.782], [5.745, 1.939, 4.011], [6.91, 7.744, 3.882]], "O": [[0.762, 8.673, 8.842], [2.734, 8.917, 7.067], [3.086, 4.679, 9.709], [8.384, 6.368, 1.789], [3.056, 7.367, 9.273], [8.097, 5.275, 4.256], [10.131, 0.633, 2.98], [5.213, 5.847, 6.283], [3.974, 6.457, 1.583], [0.05, 1.019, 5.716], [8.753, 4.325, 9.967], [7.685, 0.677, 1.973], [4.778, 0.719, 1.077], [0.11, 4.339, 5.677], [7.095, 0.045, 4.724], [3.083, 2.603, 4.596], [5.215, 5.746, 9.628], [3.968, 2.515, 9.037], [9.479, 1.72, 0.482], [0.584, 6.902, 6.087], [3.846, 0.121, 4.957], [1.008, 3.318, 9.787], [0.523, 6.479, 3.478], [3.698, 7.644, 4.959], [6.261, 5.402, 2.575], [8.349, 9.475, 8.923], [1.063, 5.325, 8.113], [4.114, 5.082, 3.84], [9.55, 4.069, 2.481], [1.88, 4.245, 2.967], [9.68, 9.263, 0.901], [8.212, 5.101, 6.89], [6.013, 3.478, 8.813], [9.577, 2.498, 8.005], [8.971, 7.034, 9.59]], "Si": [[3.991, 6.104, 5.365], [4.403, 1.714, 5.034], [1.531, 4.898, 9.625], [7.568, 8.693, 5.163], [7.164, 9.861, 7.838], [2.93, 9.026, 5.458], [2.749, 4.146, 4.319], [2.4, 8.792, 8.694], [6.786, 1.592, 5.51], [9.202, 5.807, 0.486], [9.624, 2.938, 9.571], [0.562, 5.124, 2.492], [4.705, 5.137, 2.192], [9.519, 8.612, 9.586], [8.633, 4.407, 5.535], [0.407, 7.647, 4.648], [4.769, 9.907, 9.916], [9.225, 0.48, 1.587], [1.059, 5.404, 6.483], [9.067, 1.827, 6.575], [4.68, 4.068, 9.76], [0.101, 10.102, 4.494], [7.461, 6.351, 3.189], [5.344, 2.04, 8.184], [4.362, 7.063, 0.071]]}}, "run_times": ["a learned potential's quench at 7 K/ps in LAMMPS, 4 melts to a run, 4 runs (400 to 403 atoms): 3,298 to 3,952 s each on 4 vCPUs (Intel Xeon).", "a learned potential's quench of 6 small cells in LAMMPS (78 atoms): 252 s on 4 vCPUs (AMD EPYC).", "r²SCAN relaxation, 6 runs (78 to 80 atoms): 26 to 116 s each on 16 vCPUs (Intel Xeon).", "r²SCAN single point, 6 runs (78 to 80 atoms): 10 to 14 s each on 16 vCPUs (Intel Xeon).", "HSE06 single point, 6 runs (78 to 80 atoms): 22 to 34 s each on 16 vCPUs (Intel Xeon)."]}